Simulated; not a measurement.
{"material": "amorphous Si₆₁Al₃₄Sc₅ oxynitride with 28% N", "family": "silicate, aluminate and oxynitride glasses", "design": {"Al": 34, "Mg": 0, "Sr": 0, "La": 0, "Y": 0, "Sc": 5, "Ta": 0, "Ti": 0, "nitrogen": 28}, "nominal_atomic_percent": {"Si": 23.61, "Al": 13.16, "Sc": 1.94, "O": 44.13, "N": 17.16}, "method": "One small cell of this glass, which a learned potential quenched from the melt. r²SCAN in the DFT code relaxed the atoms without spin, in a cell whose volume the potential had set, and HSE06 was run on the result. A gap lies between a cell's highest filled and lowest empty levels at Γ, so tail and defect states count. The formation energy is from the elements' crystals and O₂ and N₂ molecules, with no correction. The quench is many orders of magnitude faster than any real melt's, and the glass has no hydrogen or pores, so a deposited film may be denser or lighter. This composition may crystallise, unmix or lose nitrogen when it is really melted.", "check_against_measurements": "None of these values has been checked against measurements.", "atoms_in_the_cell": {"Al": 10, "N": 14, "O": 35, "Sc": 2, "Si": 19}, "shows_crystalline_order": false, "formation_energy_ev_per_atom": -2.403, "r2scan_gap_ev": 3.309, "hse06_gap_ev": 4.469, "relaxation": {"converged": true, "steps": 6, "energy_change_ev": -0.096, "largest_force_left_ev_per_angstrom": 0.035}, "structure_from_the_learned_potential": {"cubic_cell_side_angstrom": 9.995, "positions_angstrom": {"Al": [[6.897, 9.549, 9.902], [1.253, 7.895, 1.838], [8.276, 8.428, 2.067], [0.759, 3.161, 3.055], [0.928, 8.508, 8.937], [7.085, 3.774, 9.976], [2.055, 4.499, 7.741], [1.62, 6.931, 5.364], [9.337, 7.96, 6.911], [5.799, 5.144, 2.652]], "N": [[3.529, 0.754, 6.136], [5.837, 2.402, 6.599], [2.215, 5.322, 5.969], [6.555, 7.297, 5.116], [0.165, 1.619, 2.195], [5.523, 6.982, 2.47], [8.56, 2.142, 7.382], [7.128, 9.944, 5.985], [3.199, 3.242, 7.05], [5.142, 9.054, 0.278], [1.673, 0.198, 4.22], [4.276, 8.813, 4.324], [9.857, 5.191, 0.707], [6.964, 9.216, 3.194]], "O": [[9.844, 9.473, 7.749], [1.811, 2.794, 4.664], [5.418, 3.758, 9.444], [0.088, 8.067, 0.413], [8.047, 2.469, 0.508], [6.844, 0.494, 8.5], [6.538, 1.847, 4.087], [2.466, 8.211, 6.281], [1.871, 3.979, 2.041], [1.919, 7.502, 3.691], [7.254, 7.746, 0.486], [2.561, 9.132, 1.938], [0.184, 1.27, 9.448], [2.535, 9.1, 9.051], [9.384, 4.318, 3.323], [8.535, 6.658, 2.694], [7.276, 4.788, 1.516], [8.278, 0.004, 0.913], [0.312, 7.049, 8.094], [4.907, 6.311, 9.873], [7.685, 7.731, 7.528], [8.504, 4.637, 6.188], [2.716, 4.681, 9.562], [4.506, 4.454, 1.726], [8.977, 0.736, 4.367], [4.285, 3.513, 4.634], [2.131, 6.541, 1.188], [4.203, 1.157, 8.689], [1.035, 1.438, 6.751], [9.889, 8.887, 2.717], [5.042, 8.584, 7.039], [7.977, 4.642, 8.711], [6.499, 4.462, 4.192], [9.801, 7.191, 5.442], [0.416, 4.028, 8.014]], "Sc": [[8.173, 5.903, 4.788], [8.85, 6.501, 9.406]], "Si": [[2.022, 1.257, 5.49], [2.752, 8.965, 3.532], [5.85, 3.079, 4.93], [3.829, 9.042, 6.004], [4.37, 4.765, 0.153], [4.233, 1.938, 7.202], [5.535, 7.466, 0.845], [5.796, 8.071, 3.774], [0.194, 0.37, 3.345], [9.2, 1.406, 0.797], [3.931, 9.736, 9.373], [8.892, 3.869, 7.524], [1.569, 5.079, 0.929], [9.887, 1.158, 7.833], [6.584, 8.346, 6.438], [8.841, 5.177, 2.042], [7.359, 0.422, 4.331], [2.932, 3.89, 5.479], [7.08, 1.286, 7.118]]}}, "structure_relaxed_by_dft": {"cubic_cell_side_angstrom": 9.995, "positions_angstrom": {"Al": [[6.913, 9.55, 9.899], [1.284, 7.899, 1.831], [8.261, 8.422, 2.097], [0.772, 3.152, 3.051], [0.938, 8.515, 8.918], [7.094, 3.778, 9.974], [2.041, 4.479, 7.729], [1.588, 6.923, 5.346], [9.305, 7.997, 6.902], [5.796, 5.135, 2.656]], "N": [[3.513, 0.741, 6.14], [5.821, 2.394, 6.598], [2.176, 5.303, 5.959], [6.534, 7.306, 5.132], [0.179, 1.607, 2.197], [5.516, 6.972, 2.476], [8.544, 2.15, 7.388], [7.116, 9.952, 5.985], [3.179, 3.222, 7.064], [5.153, 9.039, 0.261], [1.66, 0.176, 4.23], [4.263, 8.798, 4.329], [9.887, 5.238, 0.725], [6.955, 9.214, 3.203]], "O": [[9.829, 9.491, 7.764], [1.822, 2.782, 4.665], [5.426, 3.763, 9.432], [0.133, 8.05, 0.399], [8.081, 2.489, 0.498], [6.825, 0.515, 8.511], [6.544, 1.856, 4.1], [2.451, 8.19, 6.269], [1.87, 3.987, 2.043], [1.915, 7.502, 3.676], [7.26, 7.757, 0.505], [2.571, 9.15, 1.942], [0.207, 1.292, 9.442], [2.566, 9.062, 9.032], [9.397, 4.307, 3.309], [8.519, 6.651, 2.726], [7.282, 4.803, 1.505], [8.305, 0.005, 0.898], [0.292, 7.067, 8.076], [4.944, 6.299, 9.876], [7.664, 7.764, 7.544], [8.498, 4.65, 6.193], [2.73, 4.686, 9.572], [4.512, 4.45, 1.724], [8.969, 0.726, 4.35], [4.278, 3.51, 4.633], [2.185, 6.55, 1.191], [4.214, 1.146, 8.685], [1.012, 1.437, 6.733], [9.89, 8.871, 2.713], [5.014, 8.608, 7.053], [7.985, 4.658, 8.715], [6.487, 4.46, 4.192], [9.771, 7.222, 5.435], [0.409, 4.007, 8.021]], "Sc": [[8.152, 5.925, 4.81], [8.895, 6.498, 9.417]], "Si": [[2.014, 1.251, 5.486], [2.75, 8.955, 3.528], [5.84, 3.077, 4.933], [3.807, 9.029, 5.997], [4.386, 4.759, 0.156], [4.219, 1.924, 7.198], [5.542, 7.457, 0.853], [5.779, 8.067, 3.775], [0.193, 0.349, 3.342], [9.221, 1.415, 0.794], [3.968, 9.693, 9.317], [8.873, 3.872, 7.528], [1.6, 5.1, 0.936], [9.886, 1.177, 7.84], [6.563, 8.356, 6.45], [8.85, 5.178, 2.047], [7.355, 0.427, 4.33], [2.935, 3.885, 5.497], [7.072, 1.287, 7.118]]}}, "run_times": ["a learned potential's quench at 7 K/ps in LAMMPS, 4 melts to a run, 4 runs (398 to 403 atoms): 3,264 to 3,961 s each on 4 vCPUs (AMD EPYC, Intel Xeon).", "a learned potential's quench of 6 small cells in LAMMPS (80 atoms): 197 s on 4 vCPUs (AMD EPYC).", "r²SCAN relaxation, 6 runs (80 to 83 atoms): 27 to 79 s each on 16 vCPUs (Intel Xeon).", "r²SCAN single point, 6 runs (80 to 83 atoms): 7 to 20 s each on 16 vCPUs (Intel Xeon).", "HSE06 single point, 6 runs (80 to 83 atoms): 22 to 34 s each on 16 vCPUs (Intel Xeon)."]}